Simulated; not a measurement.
{"property": "cleavage with guests", "host": "Rh", "host_structure": "fcc", "plane": "(1 1 1)", "guest": "Re on Rh sites", "coverage": "4.0 per nm², which is 1 in 4 of the plane's own cells", "series": ["The cleavage of fcc Rh on (1 1 1), with guests on Rh sites, 1 in 4 cells", "The cleavage of fcc Rh on (1 1 1), with Re on Rh sites"], "definition": "The guests lie in an ordered sheet at the cut. The work of separation is the energy to part the crystal at a cut, per unit area, and so is the sum of the two new faces' energies. The rigid one moves the two sides apart with no atom relaxed, and the traction is its slope with the opening. The relaxed work's change for each guest is the guest's energy on the new face less that in the crystal, which is the segregation energy in Rice and Wang's theory of embrittlement. A negative one weakens the crystal. The number of guests is fixed, as in a fast fracture, and every cell is neutral. The relaxed work takes them from their lowest form in the crystal to their lowest on a face, and the rigid one parts the crystal as it has relaxed around them. The rigid values are those of one cut. The cut one layer further along, or one that leaves the guests on the other half, can be weaker. Other defects of the same atoms in the crystal, such as an interstitial guest beside a vacancy, weren't searched, and may be lower. The z axis is the plane's normal, so a slab's upper face is (1 1 1).", "method": "r²SCAN in VASP 6.6.1 (a patched build), on 28 sites that are 15.4 Å thick, in a cell of 5.37 × 5.37 Å at 60°, with about 12.5 Å of vacuum once they're apart. The learned potential PET-MAD ranked the plane's cuts, of which r²SCAN's lowest was taken, and searched the clean faces for a reconstruction in this cell. It then relaxed the guest from the faces' outermost Rh sites, and from each sort of Rh site in the crystal, in 22 relaxations. r²SCAN relaxed the lowest forms, and every value and structure here is DFT's. In the crystal the plane's lattice and the cell's lean were held, and its height relaxed on the coarser mesh, so the traction at no opening isn't quite zero. Moments were tried with the guest in the crystal and on a face. In the guest's relaxations, the host's own atoms were given moments only on a face whose clean form has some. Proposed forms in which a layer peels off, or a whole dense plane of a clean face slides onto other sites, were left out, since in a metastable crystal they begin another phase. The slab's middle, with 4 of its atoms, was held as in the crystal. The rest was relaxed on 25 k-points, and the energy is on 75 k-points, with Methfessel–Paxton smearing of 0.16 eV and, where its faces differ, a dipole correction. A relaxation had that only if the slab has a gap and its two vacuum levels differ by over 1 eV. The closed cell has the same points in the plane, and its cut was opened by lengthening its third vector, with fewer points along that as it opens, which can move the curve's tail by up to 3% of the work. All values are from plane waves to 600 eV and the PAW datasets Rh_sv_GW and Re_sv_GW (but Re_pv in PBEsol). Stresses were corrected for the basis's Pulay stress. Moments, parallel on each face, were tried on any d elements among the atoms that lose bonds. A magnetic state is given if it's over 4 meV lower, so where moments are just setting in, a traction can be too high by a few per cent of the peak. PBEsol, RPBE and r²SCAN+rVV10 repeated the key energies, and the traction at r²SCAN's peak, as single points on its structures, strained to their own lattices, but for r²SCAN+rVV10, which is on r²SCAN's. The other functionals had the starting moments of r²SCAN's magnetic states, and tried no others. Bader's charges are from critic2. Neighbours are listed out to 3.28 Å, or to 1.22 times the nearest one's distance if that is more, and gaps are those on the k-mesh. There is no spin–orbit coupling, zero-point motion or temperature.", "known_errors": "On the cases calculated so far, the main method missed its check against published measurements, most of them taken from abstracts or at second hand: against solutes' measured enthalpies of segregation to elements' surfaces, the sign was right in 63 of 69. The size was off by 85% (0.33 eV) at the median of 30, and typically 1.7 times the measured one, and the order was right in 87% of the pairs whose measurements differ by over 30%. In a few tests, a finer k-mesh, a thicker slab or single points in a second code, our DFT code, moved a guest's change in the relaxed work by about 0.01 eV, or under 1% of its cell's work. A harder search of 9 random cases moved none by over 0.01 eV. Those forms are included, but a face, or a guest on a site, may have a lower one too. The changes in the rigid work and the traction depend far more on the guest's form, and on how it lies to the cut: with N in AlN, two equally low forms give the first as 0.0 and −1.0 eV. ", "doubts": ["Some of these results are doubtful; see the notes after them."], "change_in_the_relaxed_work_eV_per_guest": {"r2SCAN": 0.52, "PBEsol": 0.48, "RPBE": 0.55, "r2SCAN+rVV10": 0.52}, "agreement_on_that_change": "The methods agree on the sign. They span 0.07 eV, or 14% of their mean size.", "change_in_the_relaxed_work_percent": {"r2SCAN": 7.3, "PBEsol": 6.3, "RPBE": 9.3, "r2SCAN+rVV10": 6.3}, "change_in_the_rigid_work_eV_per_guest": {"r2SCAN": 0.69, "PBEsol": 0.62, "RPBE": 0.73, "r2SCAN+rVV10": 0.69}, "change_in_the_peak_traction_percent": {"r2SCAN": 9.1, "PBEsol": 6.2, "RPBE": 10.2, "r2SCAN+rVV10": 8.3}, "agreement_on_the_traction's_change": "The methods agree on the sign. They span 4 percentage points, or 47% of their mean size.", "relaxed_work_of_separation_J_per_m2": {"with_guests": {"r2SCAN": 4.87, "PBEsol": 5.22, "RPBE": 4.0, "r2SCAN+rVV10": 5.65}, "clean": {"r2SCAN": 4.54, "PBEsol": 4.91, "RPBE": 3.65, "r2SCAN+rVV10": 5.32}}, "peak_traction_GPa": {"with_guests": {"r2SCAN": 37.7, "PBEsol": 40.2, "RPBE": 32.9, "r2SCAN+rVV10": 40.2}, "clean": {"r2SCAN": 34.5, "PBEsol": 37.8, "RPBE": 29.8, "r2SCAN+rVV10": 37.1}}, "cut": {"bonds_broken_in_the_cell": "12 Rh–Rh of 2.69 Å", "outermost_atoms": "4 Rh on both faces", "gap_between_its_atomic_planes_ang": 2.19}, "perfect_crystal_r2SCAN": {"space_group": "Fm-3m (225)", "conventional_cell_to_which_the_indices_refer": {"a_ang": 3.8}, "atoms": [{"element": "Rh", "neighbours_ang": "12 Rh at 2.687", "bader_charge_e": 0.0}]}, "guest_in_the_crystal_r2SCAN": {"distance_from_the_cut's_middle_ang": 1.09, "neighbours_ang": "6 Rh at 2.665, 6 Rh at 2.687", "bader_charge_e": 0.61, "expansion_along_the_normal_on_the_coarser_mesh_ang": 0.04, "that_on_the_finer_mesh_estimated_from_its_remaining_stress_ang": 0.01, "starts_on_the_coarser_mesh": [{"start": "one of the search's", "ended": "as the one given"}], "structure": {"cell_ang": [[5.374, 0.0, 0.0], [2.687, 4.654, 0.0], [-2.687, -1.551, 15.4]], "atoms_ang": ["Rh 1.344 0.776 1.110", "Rh 2.688 1.552 3.295", "Rh 4.031 2.327 5.502", "Rh 5.373 3.102 7.698", "Rh 6.718 3.879 9.862", "Rh 8.071 4.660 12.125", "Rh 2.697 3.097 1.075", "Rh 4.031 3.878 3.295", "Rh 5.373 4.655 5.502", "Rh 6.718 5.431 7.698", "Rh 8.062 6.205 9.905", "Rh 9.405 6.970 12.125", "Rh 10.749 7.757 14.300", "Rh 4.031 0.787 1.075", "Rh 5.374 1.552 3.295", "Rh 6.718 2.326 5.502", "Rh 8.063 3.102 7.698", "Rh 9.405 3.879 9.905", "Rh 10.739 4.660 12.125", "Rh 12.092 5.430 14.300", "Rh 5.364 3.097 1.075", "Rh 6.718 3.879 3.338", "Rh 8.063 4.655 5.502", "Rh 9.405 5.430 7.698", "Rh 10.748 6.205 9.905", "Rh 12.092 6.981 12.089", "Rh 13.436 7.757 14.300", "Re 9.405 5.430 14.300"]}}, "guest_on_a_face_r2SCAN": {"face": "upper", "height_over_the_host's_outermost_atom_ang": -0.13, "neighbours_ang": "3 Rh at 2.555, 6 Rh at 2.690", "bader_charge_e": 0.47, "work_function_eV": {"upper_face": 5.23, "lower_face": 5.14}, "starts_on_the_coarser_mesh": [{"start": "one of the search's", "ended": "as the one given"}], "structure": {"cell_ang": [[5.374, 0.0, 0.0], [2.687, 4.654, 0.0], [0.0, 0.0, 25.7]], "atoms_ang": ["Rh 1.344 0.775 6.286", "Rh 2.687 1.551 8.440", "Rh 4.031 2.326 10.622", "Rh 5.374 3.102 12.832", "Rh 6.718 3.878 14.986", "Rh 8.065 4.655 17.251", "Rh 2.686 3.103 6.294", "Rh 4.031 3.877 8.440", "Rh 5.375 4.653 10.616", "Rh 6.718 5.429 12.832", "Rh 8.060 6.206 15.053", "Rh 9.405 6.976 17.251", "Rh 10.761 7.749 19.417", "Rh 4.031 0.773 6.294", "Rh 5.374 1.551 8.440", "Rh 6.718 2.327 10.616", "Rh 8.062 3.102 12.832", "Rh 9.405 3.876 15.053", "Rh 10.745 4.655 17.251", "Rh 12.092 5.443 19.417", "Rh 5.376 3.103 6.294", "Rh 6.718 3.878 8.439", "Rh 8.061 4.653 10.616", "Rh 9.405 5.429 12.832", "Rh 10.750 6.206 15.053", "Rh 12.092 6.980 17.237", "Rh 13.424 7.749 19.417", "Re 9.405 5.429 19.284"]}}, "clean_slab_r2SCAN": {"work_function_eV": 5.12, "largest_move_from_the_crystal's_sites_ang": 0.05}, "rigid_opening_with_guests_r2SCAN": {"columns": ["opening_ang", "energy_J_per_m2", "traction_GPa", "largest_moment_muB"], "rows": ["0 | 0.0 | 0.61 | –", "0.25 | 0.481 | 31.9 | –", "0.45 | 1.194 | 37.7 | –", "0.65 | 1.935 | 35.7 | –", "0.9 | 2.754 | 29.6 | –", "1.4 | 3.894 | 16.5 | 0.39", "2.2 | 4.688 | 5.26 | 0.47", "apart | 5.034 | – | 0.44"]}, "rigid_opening_clean_r2SCAN": {"columns": ["opening_ang", "energy_J_per_m2", "traction_GPa"], "rows": ["0 | 0.0 | 0.17", "0.25 | 0.437 | 29.2", "0.45 | 1.093 | 34.5", "0.65 | 1.77 | 32.6", "0.9 | 2.513 | 26.8", "1.4 | 3.545 | 15.1", "2.2 | 4.276 | 4.88", "apart | 4.594 | –"]}, "notes_on_the_results": {"doubts": ["From either of two starts, a single point for PBEsol's value kept under half the moments of the state that it repeats, so it may be another magnetic state's.", "From either of two starts, a single point for RPBE's value kept under half the moments of the state that it repeats, so it may be another magnetic state's.", "r²SCAN gave the host's atoms at the faces moments of up to 0.44 μB, though the crystal isn't a magnet. It tends to overstate metals' magnetism."]}, "run_times": ["r²SCAN relaxation of the crystal, in VASP (1 atoms): 168 s on 16 vCPUs (AMD EPYC).", "a search of cuts and their faces on the learned potential PET-MAD (7 atoms): 60 s on 16 vCPUs (Intel Xeon).", "r²SCAN relaxation of a slab, in VASP (7 atoms): 399 s on 16 vCPUs (AMD EPYC).", "r²SCAN trial of moments, in VASP (7 atoms): 632 s on 16 vCPUs (AMD EPYC).", "r²SCAN relaxation of a slab, from a shake, in VASP (7 atoms): 745 s on 16 vCPUs (AMD EPYC).", "a search of faces in a wider cell on the learned potential PET-MAD (28 atoms): 215 s on 16 vCPUs (AMD EPYC).", "r²SCAN relaxation of a slab, in VASP, 2 runs (28 atoms): 482 to 2,575 s each on 32 vCPUs (AMD EPYC).", "r²SCAN trial of moments, in VASP, 3 runs (28 atoms): 1,344 to 1,825 s each on 32 vCPUs (AMD EPYC, Intel Xeon).", "r²SCAN relaxation of a slab, from a shake, in VASP (28 atoms): 6,677 s on 32 vCPUs (AMD EPYC).", "a search of a guest's sites on the learned potential PET-MAD (28 atoms): 71 s on 16 vCPUs (AMD EPYC).", "r²SCAN single point of the closed cell, in VASP, 3 runs (28 atoms): 384 to 987 s each on 32 vCPUs (AMD EPYC, Intel Xeon).", "r²SCAN single point of a slab, in VASP, 4 runs (28 atoms): 1,616 to 4,759 s each on 32 vCPUs (AMD EPYC, Intel Xeon).", "r²SCAN single point of a partly opened cut, in VASP, 12 runs (28 atoms): 809 to 6,652 s each on 32 vCPUs (AMD EPYC, Intel Xeon).", "PBEsol relaxation of the crystal, in VASP (1 atoms): 27 s on 16 vCPUs (AMD EPYC).", "PBEsol single point of the closed cell, in VASP, 2 runs (28 atoms): 501 to 625 s each on 32 vCPUs (AMD EPYC).", "PBEsol single point of a slab, in VASP, 5 runs (28 atoms): 475 to 6,509 s each on 32 vCPUs (AMD EPYC).", "PBEsol single point of a partly opened cut, in VASP, 2 runs (28 atoms): 564 to 966 s each on 32 vCPUs (AMD EPYC).", "RPBE relaxation of the crystal, in VASP (1 atoms): 35 s on 16 vCPUs (AMD EPYC).", "RPBE single point of the closed cell, in VASP, 2 runs (28 atoms): 401 to 908 s each on 32 vCPUs (AMD EPYC).", "RPBE single point of a slab, in VASP, 5 runs (28 atoms): 646 to 3,535 s each on 32 vCPUs (AMD EPYC, Intel Xeon).", "RPBE single point of a partly opened cut, in VASP, 2 runs (28 atoms): 758 to 796 s each on 32 vCPUs (AMD EPYC).", "r²SCAN+rVV10 single point of the closed cell, in VASP, 2 runs (28 atoms): 573 to 1,010 s each on 32 vCPUs (AMD EPYC).", "r²SCAN+rVV10 single point of a slab, in VASP, 4 runs (28 atoms): 882 to 3,576 s each on 32 vCPUs (AMD EPYC, Intel Xeon).", "r²SCAN+rVV10 single point of a partly opened cut, in VASP, 2 runs (28 atoms): 1,178 to 1,657 s each on 32 vCPUs (AMD EPYC).", "r²SCAN relaxation of the crystal with its guest, in VASP (28 atoms): 798 s on 32 vCPUs (AMD EPYC)."]}